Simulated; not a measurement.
{"material": "Fm-3m ThSe(100) on Pm-3m SrTiO₃(100)", "family": "metals on semiconductors and insulators", "design": {"substrate": "SrTiO3", "film": "ThSe", "fit": 1}, "method": "One abrupt interface between two stoichiometric slabs in vacuum, at 0 K, with the film strained to the substrate. Indices are on the axes of each space group's standard setting. Each crystal was relaxed beforehand in r²SCAN+rVV10 in VASP. The learned potential PET-MAD ranked its faces and endings, and with D3 chose the arrangement, and but for magnetic metals and some other magnets set the film's thinning and inner displacements and each slab's far face, which DFT holds as they are. r²SCAN+rVV10 in our DFT code (PAW, 480 eV, dipole correction) relaxed up to 6 Å on each side of the interface, and the same atoms of each slab alone, for up to three pairs of endings. The values are those of the pair with the highest work of separation less the cost of its two cuts, which is the potential's less what the bare slabs gain in DFT. Band edges are those of the unstrained bulk crystals in HSE06, plus any spin–orbit shift from r²SCAN in VASP, lined up by the atoms' potentials in each slab's middle, and followed to the interface along any field there.", "check_against_measurements": {"summary": "The barriers were compared with published measurements on 249 pairs, whatever face was measured and with a pair's two barriers related by its measured gap, and were 0.45 eV off for electrons and 0.53 for holes (root mean square), with the largest misses on wide gaps. Their differences between two substrates under one metal beat predicting none, though for electrons only narrowly without the gaps of over 5 eV, but those between two metals on one substrate didn't: they were 0.44 eV off against 0.38, though 70% of those measured at 0.2 eV or more had the right sign. The works were compared with those of 62 pairs, mostly from liquid drops on ceramics or glass and then raised by 28% (the median by which the solid metals' calculated surface energies exceed their liquids' measured surface tensions), and were 0.76 J/m² too high on average, most of all on nitrides, SiC and diamond, and their differences were worse than predicting none (1.04 against 0.54 J/m²). The dipole is unchecked. Where two metals' barriers were calculated to differ by 0.65 eV or more, the measured difference was typically a third of that, so a ranking of metals is the calculation's, and may not hold in real contacts. The 25 electron barriers that were calculated at 0.6 eV or less, with 1.5 eV or more for holes, were 0.5 eV too low on average. About a fifth of the library was added after this comparison: most of its magnets, ordered alloys and semimetals, every crystal of over 24 atoms, and those with Pr, Nd or a noble gas. Eleven electron barriers with those metals, seven of them Cr's, were then 0.77 eV off, or 0.43 without Cr on BN, which was 2.2 eV too low. Three more were stopped unfinished.", "properties": {"electron barrier": {"bar": "missed, with an error in a change of substrate of 0.63 eV, against a bar of 0.40 and 1.31 for predicting no change", "least_change_taken_as_resolved": "0.65 eV"}, "hole barrier": {"bar": "missed, with an error in a change of substrate of 0.80 eV, against a bar of 0.40 and 1.71 for predicting no change", "least_change_taken_as_resolved": "0.8 eV"}}, "failed": {"a barrier's change between two metals on one substrate": "an error of 0.44 eV, against a bar of 0.40 and 0.38 for predicting no change", "work of separation": "an error in a change of 1.04 J/m², against a bar of 0.45 and 0.54 for predicting no change"}}, "known_limit": "Against measurements of liquid metals on crystals with a gap, this method's works of separation did worse than predicting no change. They are those of ideal, clean faces, and can be many times the measured ones, above all on diamond, SiC and nitrides.", "warnings": ["Nothing tests how far the two crystals would react in time, or whether this interface could be grown. Other faces, endings or oxygen contents can give very different values."], "caution": "Some of these results are doubtful; see the notes after them.", "substrate": {"formula": "SrTiO3", "space_group": "Pm-3m", "lattice_lengths_A": [3.902, 3.902, 3.902], "face": "(100)", "cells_in_the_ending": 1, "outer_planes_before_relaxing": "TiO₂, SrO at 2.0 Å", "on_the_relaxed_bare_face": "each element's outermost atom lies at a depth of 0.0 Å for O, 0.1 Å for Ti and 1.8 Å for Sr", "hse06_gap_eV": 3.34, "r2scan_rvv10_gap_without_spin_orbit_coupling_eV": 2.27, "spin_orbit_coupling_included": true, "bare_ionisation_energy_eV": 7.17, "bare_electron_affinity_eV": 3.83}, "film": {"formula": "ThSe", "space_group": "Fm-3m", "lattice_lengths_A": [5.926, 5.926, 5.926], "face": "(100)", "cells_in_the_ending": 1, "outer_planes_before_relaxing": "ThSe, ThSe at 3.0 Å", "on_the_relaxed_bare_face": "each element's outermost atom lies at a depth of 0.0 Å for Se and 0.5 Å for Th", "note": "The lattice lengths are the unstrained crystal's, and the bare levels the strained film's.", "bare_work_function_eV": 2.55}, "fit": "4 cells of ThSe(100) on 5 of SrTiO₃(100), with [01-1] along [012], in 76.1 Å² and 157 atoms; the film is strained by +4.1% and +4.1% in the plane and −1.4% along its normal", "values": {"electron_barrier_eV": 0.1, "hole_barrier_eV": 3.23, "work_of_separation_J_per_m2": 1.89, "shortest_distance_across_A": 2.24, "interface_dipole_eV": -1.39}, "standard_errors": {"electron_barrier_eV": 0.2, "hole_barrier_eV": 0.2, "interface_dipole_eV": 0.2}, "definitions": {"electron_barrier_eV": "The substrate's conduction edge less the Fermi level.", "hole_barrier_eV": "The Fermi level less the substrate's valence edge.", "work_of_separation_J_per_m2": "The energy to part the interface into two relaxed slabs, with the film still strained.", "shortest_distance_across_A": "The shortest distance between an atom of the substrate and one of the film.", "interface_dipole_eV": "How far joining raises the film's levels against the substrate's, from where a common vacuum level puts them.", "standard_errors": "Rough allowances for tied endings, a field in a slab, charge in r²SCAN's bands or a semimetal's gap on the k-mesh. They aren't statistical, and leave out the method's own error."}, "search": ["the learned potential PET-MAD, with D3's dispersion, relaxed 32 placings of 2 pairs of endings, and has a work of separation of 1.80 J/m² for this one", "SrTiO₃ ends, before relaxing and in one cell of its face, in TiO₂, SrO at 2.0 Å", "ThSe ends, before relaxing and in one cell of its face, in ThSe, ThSe at 3.0 Å"], "other_endings": ["in the same DFT with SrTiO₃ ending in SrO, TiO₂ at 2.0 Å, which ranks 0.62 J/m² behind: electron barrier 0.05 eV, hole barrier 3.29 eV, dipole +1.25 eV and work of separation 1.28 J/m², with a bare ionisation energy of 4.59 eV for SrTiO₃ and Th–O nearest across (its joined cell's furthest atom, of O, moved 1.62 Å; less sure, for charge in r²SCAN's own bands, a rearranged joined cell, the start of a reaction or of mixing and a slab that may have changed form)"], "bonding": "shortest distance across 2.24 Å (Th–O, the film's atom first); contacts within 1.17 times their covalent radii and 0.7 Å of both atoms' shortest: Th–O 11.8 per nm² at 2.24–2.61 Å, Se–Ti 3.9 per nm² at 2.74–3.06 Å, Th–Ti 2.6 per nm² at 2.97–3.06 Å", "structure": {"cell_A": [[3.902, 7.804, 0.0], [-7.804, 3.902, 0.0], [0.0, 0.0, 43.2]], "symbols": "Sr O Ti O O Sr O Ti O O Sr O Ti O O Sr O Ti O O Sr O Ti O O Sr O Ti O O Sr O Ti O O Sr O Ti O O Sr O Ti O O Sr O Ti O O Sr O Ti O O Sr O Ti O O Sr O Ti O O Sr O Ti O O Sr O Ti O O Sr O Ti O O Sr O Ti O O Sr O Ti O O Sr O Ti O O Sr O Ti O O Sr O Ti O O Sr O Ti O O Sr O Ti O O Sr O Ti O O Sr O Ti O O Th Se Th Se Th Se Th Se Th Se Th Se Th Se Th Se Th Se Th Se Th Se Th Se Th Se Th Se Th Se Th Se", "substrate_atoms": 125, "positions_from_the_learned_potential_A": [[-3.9, 3.9, 7.27], [-1.95, 5.85, 7.06], [-1.95, 5.85, 8.96], [-3.9, 5.85, 9.01], [-1.95, 3.9, 9.01], [-3.9, 3.9, 11.02], [-1.95, 5.85, 10.97], [-1.95, 5.85, 12.91], [-3.9, 5.85, 12.91], [-1.95, 3.9, 12.91], [-3.9, 3.9, 14.86], [-1.95, 5.85, 14.86], [-1.95, 5.85, 16.81], [-3.9, 5.85, 16.81], [-1.95, 3.9, 16.81], [-3.9, 3.9, 18.76], [-1.95, 5.85, 18.76], [-1.97, 5.87, 20.66], [-3.9, 5.87, 20.71], [-1.97, 3.92, 20.8], [-3.91, 3.88, 22.54], [-2.13, 6.04, 22.85], [-1.95, 5.69, 24.67], [-4.0, 6.18, 25.34], [-2.11, 3.89, 24.54], [-3.9, 7.81, 7.27], [-1.95, 9.75, 7.06], [-1.95, 9.76, 8.96], [-3.9, 9.75, 9.01], [-1.95, 7.8, 9.01], [-3.9, 7.8, 11.02], [-1.95, 9.75, 10.97], [-1.95, 9.76, 12.91], [-3.9, 9.76, 12.91], [-1.95, 7.8, 12.91], [-3.9, 7.8, 14.86], [-1.95, 9.76, 14.86], [-1.95, 9.76, 16.81], [-3.9, 9.76, 16.81], [-1.95, 7.8, 16.81], [-3.9, 7.8, 18.76], [-1.95, 9.76, 18.76], [-1.96, 9.76, 20.64], [-3.9, 9.74, 20.66], [-1.93, 7.81, 20.73], [-3.91, 7.85, 22.52], [-2.16, 9.8, 22.73], [-1.81, 9.86, 24.52], [-3.8, 9.37, 24.84], [-1.59, 7.91, 25.39], [-7.8, 3.9, 7.27], [-5.86, 5.85, 7.06], [-5.85, 5.85, 8.96], [-0.0, 1.95, 9.01], [-5.85, 3.9, 9.01], [-7.8, 3.9, 11.02], [-5.85, 5.85, 10.97], [-5.85, 5.85, 12.91], [0.0, 1.95, 12.91], [-5.85, 3.9, 12.91], [0.0, 0.0, 14.86], [-5.85, 5.85, 14.86], [-5.85, 5.85, 16.81], [0.0, 1.95, 16.81], [-5.85, 3.9, 16.81], [0.0, 0.0, 18.76], [-5.85, 5.85, 18.76], [-5.86, 5.84, 20.66], [0.02, 1.95, 20.69], [-5.85, 3.88, 20.66], [0.0, 0.03, 22.53], [-5.82, 5.57, 22.71], [-5.94, 5.99, 24.54], [0.0, 2.04, 24.9], [-5.58, 3.89, 24.91], [0.0, 3.9, 7.27], [1.95, 5.85, 7.06], [1.95, 5.85, 8.96], [-0.0, 5.85, 9.01], [-5.85, 7.8, 9.01], [0.0, 3.9, 11.02], [1.95, 5.85, 10.97], [1.95, 5.85, 12.91], [0.0, 5.85, 12.91], [1.95, 3.9, 12.91], [0.0, 3.9, 14.86], [1.95, 5.85, 14.86], [1.95, 5.85, 16.81], [0.0, 5.85, 16.81], [1.95, 3.9, 16.81], [0.0, 3.9, 18.76], [1.95, 5.85, 18.76], [1.95, 5.86, 20.67], [-0.02, 5.83, 20.81], [1.94, 3.89, 20.82], [-0.07, 3.89, 22.59], [2.07, 6.07, 22.67], [2.11, 5.7, 24.51], [-0.02, 5.82, 24.64], [1.92, 3.88, 24.11], [0.0, 7.81, 7.27], [-1.95, 1.95, 7.06], [-1.95, 1.95, 8.96], [-0.0, 9.75, 9.01], [1.95, 7.8, 9.01], [0.0, 7.8, 11.02], [-1.95, 1.95, 10.97], [-1.95, 1.95, 12.91], [-3.9, 1.95, 12.91], [1.95, 7.8, 12.91], [0.0, 7.8, 14.86], [-1.95, 1.95, 14.86], [-1.95, 1.95, 16.81], [-3.9, 1.95, 16.81], [1.95, 7.8, 16.81], [0.0, 7.8, 18.76], [-1.95, 1.95, 18.76], [-1.94, 1.93, 20.68], [0.0, 9.75, 20.82], [1.94, 7.81, 20.65], [0.05, 7.73, 22.58], [-1.72, 1.86, 22.68], [-2.08, 1.9, 24.53], [-0.01, 9.66, 24.17], [1.87, 7.76, 24.87], [-1.81, 4.86, 35.69], [-4.74, 3.92, 36.14], [-4.86, 4.4, 33.1], [-1.93, 5.39, 32.94], [-1.87, 5.96, 30.15], [-4.66, 4.51, 30.1], [-4.79, 4.67, 27.08], [-1.82, 5.32, 27.36], [0.14, 8.76, 35.69], [-2.79, 7.82, 36.14], [-2.91, 8.3, 33.1], [0.02, 9.29, 32.94], [-0.02, 9.34, 30.06], [-3.04, 8.69, 29.95], [-3.32, 8.09, 26.82], [-3.39, 2.09, 27.2], [-5.71, 6.81, 35.69], [-0.84, 1.97, 36.14], [-0.96, 2.45, 33.1], [-5.84, 7.34, 32.94], [-5.85, 7.33, 29.97], [-1.06, 2.83, 30.12], [-0.38, 2.38, 27.2], [1.67, 4.4, 27.13], [-3.76, 10.71, 35.69], [1.11, 5.87, 36.14], [1.0, 6.35, 33.1], [-3.89, 11.25, 32.94], [-7.67, 3.9, 30.13], [1.12, 6.55, 29.97], [0.41, 7.11, 26.56], [-3.75, 11.19, 27.32]], "relaxed_positions_A": [[-3.9, 3.9, 7.27], [-1.95, 5.85, 7.06], [-1.95, 5.85, 8.96], [-3.9, 5.85, 9.01], [-1.95, 3.9, 9.01], [-3.9, 3.9, 11.02], [-1.95, 5.85, 10.97], [-1.95, 5.85, 12.91], [-3.9, 5.85, 12.91], [-1.95, 3.9, 12.91], [-3.9, 3.9, 14.86], [-1.95, 5.85, 14.86], [-1.95, 5.85, 16.81], [-3.9, 5.85, 16.81], [-1.95, 3.9, 16.81], [-3.9, 3.9, 18.76], [-1.95, 5.85, 18.76], [-1.97, 5.87, 20.65], [-3.9, 5.87, 20.73], [-1.98, 3.93, 20.81], [-3.92, 3.89, 22.55], [-2.14, 6.07, 22.9], [-1.94, 5.7, 24.69], [-3.97, 6.2, 25.43], [-2.13, 3.91, 24.54], [-3.9, 7.81, 7.27], [-1.95, 9.75, 7.06], [-1.95, 9.76, 8.96], [-3.9, 9.75, 9.01], [-1.95, 7.8, 9.01], [-3.9, 7.8, 11.02], [-1.95, 9.75, 10.97], [-1.95, 9.76, 12.91], [-3.9, 9.76, 12.91], [-1.95, 7.8, 12.91], [-3.9, 7.8, 14.86], [-1.95, 9.76, 14.86], [-1.95, 9.76, 16.81], [-3.9, 9.76, 16.81], [-1.95, 7.8, 16.81], [-3.9, 7.8, 18.76], [-1.95, 9.76, 18.76], [-1.96, 9.76, 20.67], [-3.91, 9.74, 20.66], [-1.93, 7.81, 20.74], [-3.91, 7.87, 22.52], [-2.16, 9.82, 22.73], [-1.79, 9.89, 24.56], [-3.76, 9.38, 24.84], [-1.55, 7.87, 25.42], [-7.8, 3.9, 7.27], [-5.86, 5.85, 7.06], [-5.85, 5.85, 8.96], [-0.0, 1.95, 9.01], [-5.85, 3.9, 9.01], [-7.8, 3.9, 11.02], [-5.85, 5.85, 10.97], [-5.85, 5.85, 12.91], [0.0, 1.95, 12.91], [-5.85, 3.9, 12.91], [0.0, 0.0, 14.86], [-5.85, 5.85, 14.86], [-5.85, 5.85, 16.81], [0.0, 1.95, 16.81], [-5.85, 3.9, 16.81], [0.0, 0.0, 18.76], [-5.85, 5.85, 18.76], [-5.87, 5.85, 20.68], [0.02, 1.96, 20.69], [-5.85, 3.88, 20.67], [0.0, 0.02, 22.53], [-5.84, 5.58, 22.72], [-5.95, 6.01, 24.57], [-0.04, 2.09, 24.85], [-5.55, 3.93, 24.92], [0.0, 3.9, 7.27], [1.95, 5.85, 7.06], [1.95, 5.85, 8.96], [-0.0, 5.85, 9.01], [-5.85, 7.8, 9.01], [0.0, 3.9, 11.02], [1.95, 5.85, 10.97], [1.95, 5.85, 12.91], [0.0, 5.85, 12.91], [1.95, 3.9, 12.91], [0.0, 3.9, 14.86], [1.95, 5.85, 14.86], [1.95, 5.85, 16.81], [0.0, 5.85, 16.81], [1.95, 3.9, 16.81], [0.0, 3.9, 18.76], [1.95, 5.85, 18.76], [1.97, 5.86, 20.7], [-0.03, 5.83, 20.82], [1.94, 3.89, 20.82], [-0.06, 3.88, 22.6], [2.08, 6.04, 22.68], [2.13, 5.71, 24.55], [-0.02, 5.8, 24.66], [1.93, 3.88, 24.12], [0.0, 7.81, 7.27], [-1.95, 1.95, 7.06], [-1.95, 1.95, 8.96], [-0.0, 9.75, 9.01], [1.95, 7.8, 9.01], [0.0, 7.8, 11.02], [-1.95, 1.95, 10.97], [-1.95, 1.95, 12.91], [-3.9, 1.95, 12.91], [1.95, 7.8, 12.91], [0.0, 7.8, 14.86], [-1.95, 1.95, 14.86], [-1.95, 1.95, 16.81], [-3.9, 1.95, 16.81], [1.95, 7.8, 16.81], [0.0, 7.8, 18.76], [-1.95, 1.95, 18.76], [-1.95, 1.93, 20.69], [0.0, 9.75, 20.81], [1.94, 7.81, 20.66], [0.05, 7.71, 22.59], [-1.74, 1.85, 22.67], [-2.06, 1.87, 24.53], [-0.0, 9.66, 24.17], [1.87, 7.75, 24.79], [-1.68, 4.72, 35.72], [-4.62, 3.77, 36.17], [-4.73, 4.26, 33.13], [-1.81, 5.25, 32.97], [-1.93, 5.84, 30.2], [-4.71, 4.51, 30.13], [-4.79, 4.7, 27.07], [-1.79, 5.28, 27.4], [0.27, 8.62, 35.72], [-2.66, 7.67, 36.17], [-2.78, 8.16, 33.13], [0.14, 9.15, 32.97], [-0.0, 9.37, 30.11], [-2.97, 8.66, 30.03], [-3.22, 8.25, 26.87], [-3.45, 2.11, 27.25], [-5.59, 6.67, 35.72], [-0.71, 1.82, 36.17], [-0.83, 2.3, 33.13], [-5.71, 7.2, 32.97], [-5.76, 7.34, 30.01], [-1.0, 2.76, 30.14], [-0.39, 2.47, 27.15], [1.74, 4.37, 27.16], [-3.64, 10.57, 35.72], [1.24, 5.72, 36.17], [1.12, 6.21, 33.13], [-3.76, 11.1, 32.97], [-7.69, 3.8, 30.17], [1.08, 6.54, 30.02], [0.47, 7.09, 26.59], [-3.82, 11.28, 27.33]], "largest_force_eV_per_A": 0.054}, "notes_on_the_results": {"warnings": ["The Fermi level has reached r²SCAN's own conduction band, whose carriers hold it back, so the barriers are less sure. The edges are read just behind the relaxed atoms.", "In the joined cell, through much of the slab of ThSe, some distances between neighbours have changed by about 0.4 Å beyond any strain, so it may no longer have the structure that is named."]}, "run_times": ["structure search with the learned potential PET-MAD and D3 (157 atoms): 394 s on 16 vCPUs (AMD EPYC).", "r²SCAN+rVV10 potentials and edges of a bulk crystal in our DFT code (5 atoms): 4 s on 16 vCPUs (AMD EPYC).", "HSE06 band edges of a bulk crystal in our DFT code (5 atoms): 5 s on 16 vCPUs (Intel Xeon).", "r²SCAN+rVV10 relaxation of a slab in our DFT code, 5 runs (32 to 157 atoms): 40 to 650 s each on 16 vCPUs (AMD EPYC, Intel Xeon).", "r²SCAN+rVV10 single point of a slab in our DFT code, 5 runs (32 to 157 atoms): 30 to 623 s each on 16 vCPUs (AMD EPYC, Intel Xeon)."]}